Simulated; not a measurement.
{"series": "Wet etching by water, helped by F⁻, with 3 further water molecules: Si–NHSiH₃, with NH₂ or F on the centre", "what_changes": "the number of F groups on the centre", "about": "These values are gathered from the members' own records, and the series may have further members that aren't given here. A pair of members is compared in the methods that have both. The methods disagree on it if two put it in opposite orders, each by more than any stated margin, and it's otherwise too close to tell if one is within that margin. Signs are counted likewise. A percentage is null where the mean size is within the margin. Agreement between methods doesn't show that they're right.", "quantities": [{"quantity": "the free-energy barrier at 25 °C, in kJ/mol, as the largest rise from the separate reactants, their complex or an intermediate", "methods_and_checks": ["Each cluster is a free molecule, whose name gives the bond that breaks after a dash, or as atoms 1 and 2 of its SMILES, and one step's rate isn't a film's etch rate. The functionals' values are def2-TZVPD single points by PySCF 2.15.1, in SMD water unless another continuum is named, on B3LYP-D4's structures, which a learned potential proposed, and with B3LYP-D4's vibrations. Any CCSD(T) is Psi4 1.11's DLPNO, with MP2's correction to the basis limit and ωB97M-V's solvation. The separate reactants are the cluster alone, and the etchant with its waters, each at 1 mol/L but for water, which is pure. Every method's barrier is along the path whose top is the lowest found by ωB97M-V, though it may start from a minimum beside that path, and every method's highest free energy is on that same path, which needn't be the lowest by the other methods. These calculations missed their check against measurements. ωB97M-V's barriers are 13 kJ/mol (17%) off on average for molecules in water, and order 49 of 53 clearly different pairs rightly, but its differences are about as far off as the measured ones are large. Against films' etch rates it's 27 kJ/mol (30%) off for Si, Ge and their compounds, and 44 (54%) too low for metals' oxides. It orders only 24 of 35 clear pairs of films rightly, and wrongly makes nitride faster than silica in dilute HF, and Ge slower than Si in H₂O₂.", "Water's own path also runs in such a bath, so a barrier above water's doesn't mean that this etchant slows the step."], "members": [{"member": "Si(NH₂)₃–NHSiH₃", "note": "Associative.", "ωB97M-V": 106.4, "PBE0-D3(BJ)": 92.9, "r²SCAN-D4": 85.1, "LC-ωPBE-D3(BJ)": 101.1, "ωB97M-V in C-PCM": 107.9}, {"member": "Si(NH₂)₂F–NHSiH₃", "note": "Associative.", "ωB97M-V": 79.3, "LC-ωPBE-D3(BJ)": 84.5, "ωB97M-V in C-PCM": 77.9}]}, {"quantity": "the path's highest free energy above the separate reactants at 25 °C, in kJ/mol", "methods_and_checks": ["Each cluster is a free molecule, whose name gives the bond that breaks after a dash, or as atoms 1 and 2 of its SMILES, and one step's rate isn't a film's etch rate. The functionals' values are def2-TZVPD single points by PySCF 2.15.1, in SMD water unless another continuum is named, on B3LYP-D4's structures, which a learned potential proposed, and with B3LYP-D4's vibrations. Any CCSD(T) is Psi4 1.11's DLPNO, with MP2's correction to the basis limit and ωB97M-V's solvation. The separate reactants are the cluster alone, and the etchant with its waters, each at 1 mol/L but for water, which is pure. Every method's barrier is along the path whose top is the lowest found by ωB97M-V, though it may start from a minimum beside that path, and every method's highest free energy is on that same path, which needn't be the lowest by the other methods. These calculations missed their check against measurements. ωB97M-V's barriers are 13 kJ/mol (17%) off on average for molecules in water, and order 49 of 53 clearly different pairs rightly, but its differences are about as far off as the measured ones are large. Against films' etch rates it's 27 kJ/mol (30%) off for Si, Ge and their compounds, and 44 (54%) too low for metals' oxides. It orders only 24 of 35 clear pairs of films rightly, and wrongly makes nitride faster than silica in dilute HF, and Ge slower than Si in H₂O₂.", "Water's own path also runs in such a bath, so a barrier above water's doesn't mean that this etchant slows the step."], "members": [{"member": "Si(NH₂)₃–NHSiH₃", "ωB97M-V": 106.4, "PBE0-D3(BJ)": 92.9, "r²SCAN-D4": 85.1, "LC-ωPBE-D3(BJ)": 101.1, "ωB97M-V in C-PCM": 107.9}, {"member": "Si(NH₂)₂F–NHSiH₃", "ωB97M-V": 79.3, "LC-ωPBE-D3(BJ)": 84.5, "ωB97M-V in C-PCM": 77.9}]}]}